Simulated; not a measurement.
{"series": "Adsorption of trimethylsilyl compounds, Me3SiX, on bare monoclinic HfO₂(001)", "what_changes": "the group X", "about": "These values are gathered from the members' own records, and the series may have further members that aren't given here. A pair of members is compared in the methods that have both. The methods disagree on it if two put it in opposite orders, each by more than any stated margin, and it's otherwise too close to tell if one is within that margin. Signs are counted likewise. A percentage is null where the mean size is within the margin. Agreement between methods doesn't show that they're right.", "quantities": [{"quantity": "adsorption energy, in eV", "methods_and_checks": ["Plane-wave PAW DFT, with one adsorbate in a periodic slab's cell. A learned potential proposed the poses, r²SCAN+rVV10 relaxed the best, and the other functionals took its lowest structure, which they relaxed again on metals and left as it was elsewhere, so another form may be lower in them. Each value is for the lowest structure found in which the adsorbate stays whole, counted from the clean slab and the free adsorbate, and is negative for binding. A member that reacted in every start, or in effect in its lowest structure, is missing. Reactions weren't searched for and no barrier was calculated, so a member with no remark on a lower product may be only metastable too. Members can also differ in their cell, as each one's coverage shows, and unlike surfaces in their slab's thickness and in how fully they're ended."], "members": [{"member": "SiHMe3", "note": "0.9 per nm²; H bonded to the surface's Hf at 2.14 Å; counted from a metastable form of the clean slab; the search also met a lower product of a reaction, at -2.36 eV in r²SCAN+rVV10; its class is unchecked against measurements", "r²SCAN+rVV10": -1.03, "rev-vdW-DF2": -0.84, "RPBE-D3": -0.81, "HSE06-D3": -1.13, "ωB97M-V": -1.05}, {"member": "SiMe4", "note": "0.9 per nm²; C bonded to the surface's Hf at 2.75 Å; counted from a metastable form of the clean slab; its class is unchecked against measurements", "r²SCAN+rVV10": -0.67, "rev-vdW-DF2": -0.48, "RPBE-D3": -0.5, "HSE06-D3": -0.77, "ωB97M-V": -0.71}, {"member": "SiMe3Cl", "note": "0.9 per nm²; Cl bonded to the surface's Hf at 2.62 Å, with 1 Hf–O bond of the slab opened; counted from a metastable form of the clean slab; the search also met a lower product of a reaction, at -3.11 eV in r²SCAN+rVV10; its class is unchecked against measurements", "r²SCAN+rVV10": -1.39, "rev-vdW-DF2": -1.12, "RPBE-D3": -0.99, "HSE06-D3": -1.56, "ωB97M-V": -1.38}, {"member": "SiMe3(NMe2)", "note": "0.9 per nm²; N bonded to the surface's Hf at 2.39 Å, with 1 Hf–O bond of the slab opened; counted from a metastable form of the clean slab; its class is unchecked against measurements", "r²SCAN+rVV10": -1.88, "rev-vdW-DF2": -1.47, "RPBE-D3": -1.46, "HSE06-D3": -2.02, "ωB97M-V": -1.93}, {"member": "SiMe3(NHSiMe3)", "note": "0.9 per nm²; C bonded to the surface's Hf at 2.55 Å, hydrogen-bonded, with 1 Hf–O bond of the slab opened; counted from a metastable form of the clean slab; the search also met a lower product of a reaction, at -3.08 eV in r²SCAN+rVV10; its class is unchecked against measurements", "r²SCAN+rVV10": -1.58, "rev-vdW-DF2": -1.16, "RPBE-D3": -1.17, "HSE06-D3": -1.82, "ωB97M-V": -1.56}], "agreement": {"margin": 0.05, "all methods": {"on_each_member's_sign": {"agree": 5, "disagree": 0}, "on_each_pair's_order": {"agree": 9, "disagree": 0, "too_close_to_tell": 1}}, "rev-vdW-DF2 against r²SCAN+rVV10": {"on_each_member's_sign": {"agree": 5, "disagree": 0}, "on_each_pair's_order": {"agree": 9, "disagree": 0, "too_close_to_tell": 1}, "mean_difference": 0.296, "mean_absolute_difference_as_percent_of_the_mean_size": 22.6, "mean_absolute_difference_in_changes_between_members_as_percent_of_their_mean_size": 22.9}, "RPBE-D3 against r²SCAN+rVV10": {"on_each_member's_sign": {"agree": 5, "disagree": 0}, "on_each_pair's_order": {"agree": 10, "disagree": 0}, "mean_difference": 0.324, "mean_absolute_difference_as_percent_of_the_mean_size": 24.7, "mean_absolute_difference_in_changes_between_members_as_percent_of_their_mean_size": 23.2}, "HSE06-D3 against r²SCAN+rVV10": {"on_each_member's_sign": {"agree": 5, "disagree": 0}, "on_each_pair's_order": {"agree": 10, "disagree": 0}, "mean_difference": -0.15, "mean_absolute_difference_as_percent_of_the_mean_size": 11.5, "mean_absolute_difference_in_changes_between_members_as_percent_of_their_mean_size": 11.8}, "ωB97M-V against r²SCAN+rVV10": {"on_each_member's_sign": {"agree": 5, "disagree": 0}, "on_each_pair's_order": {"agree": 10, "disagree": 0}, "mean_difference": -0.016, "mean_absolute_difference_as_percent_of_the_mean_size": 2.1, "mean_absolute_difference_in_changes_between_members_as_percent_of_their_mean_size": 6.4}}}]}